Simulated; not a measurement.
{"material": "R-3m KHoS₂(10-11) on I-42d AgAlS₂(110)", "family": "junctions of semiconductors and insulators", "design": {"substrate": "AgAlS2", "film": "KHoS2", "fit": 1}, "method": "One abrupt interface between two stoichiometric slabs in vacuum, at 0 K, with the film strained to the substrate. Indices are on the axes of each space group's standard setting. Each crystal was relaxed beforehand in r²SCAN+rVV10 in VASP. The learned potential PET-MAD ranked its faces and endings, and with D3 chose the arrangement, and but for magnetic metals and some other magnets set the film's thinning and inner displacements and each slab's far face, which DFT holds as they are. r²SCAN+rVV10 in our DFT code (PAW, 480 eV, dipole correction) relaxed up to 6 Å on each side of the interface, and the same atoms of each slab alone, for up to three pairs of endings. The values are those of the pair with the highest work of separation less the cost of its two cuts, which is the potential's less what the bare slabs gain in DFT. Band edges are those of the unstrained bulk crystals in HSE06, plus any spin–orbit shift from r²SCAN in VASP, lined up by the atoms' potentials in each slab's middle, and followed to the interface along any field there.", "check_against_measurements": {"summary": "The valence offsets were compared with published measurements on 103 pairs, whatever face was measured, and the conduction offsets on 40, many of them derived from measured gaps. They were 0.91 and 0.93 eV off (root mean square). Half of the valence offsets were within 0.38 eV, but 19 missed by over 1 eV, and the worst by 3.9 eV. Sorted afterwards, those with a face that is said to be made neutral by a partly filled plane, or with a warning of a field, did no better than predicting no change, and those with a gap of over 6 eV were about 1.2 eV off. The work and the dipole are unchecked. About a fifth of the library was added after this comparison: most of its magnets, ordered alloys and semimetals, every crystal of over 24 atoms, and those with Pr, Nd or a noble gas.", "properties": {"valence offset": {"bar": "missed, with a mean error in a change of 0.92 eV, against a bar of 0.35 and 1.76 for predicting no change", "least_change_taken_as_resolved": "0.95 eV"}, "conduction offset": {"bar": "missed, with a mean error in a change of 0.70 eV, against a bar of 0.35 and 1.42 for predicting no change", "least_change_taken_as_resolved": "0.95 eV"}}}, "known_limit": "Where our DFT code holds a lanthanide's 4f shell in the core, it uses pslibrary's PAW files with an added f projector. That projector was set by agreement with VASP, so a repeat in VASP isn't wholly independent. Our DFT code often warns that a k-mesh, which is shifted off Γ, lacks the crystal's symmetry. For 107 bulk crystals with that warning, the HSE06 gaps were within 0.1 eV of VASP's. Its effect on the slabs is untested.", "warnings": ["The 4f electrons of Ho are held in the core, as for a trivalent atom, by pslibrary's PAW files with an added f projector that was set by agreement with VASP.", "Nothing tests how far the two crystals would react in time, or whether this interface could be grown. Other faces, endings or oxygen contents can give very different values."], "caution": "Some of these results are doubtful; see the notes after them.", "substrate": {"formula": "AgAlS2", "space_group": "I-42d", "lattice_lengths_A": [5.707, 5.707, 10.278], "face": "(110)", "cells_in_the_ending": 1, "outer_planes_before_relaxing": "AgAlS, S at 0.4 Å, AgAlS at 2.1 Å, S at 2.4 Å", "on_the_relaxed_bare_face": "each element's outermost atom lies at a depth of 0.0 Å for S, 1.0 Å for Ag and 1.0 Å for Al", "hse06_gap_eV": 3.19, "r2scan_rvv10_gap_without_spin_orbit_coupling_eV": 2.51, "spin_orbit_coupling_included": true, "bare_ionisation_energy_eV": 6.93, "bare_electron_affinity_eV": 3.73}, "film": {"formula": "KHoS2", "space_group": "R-3m", "lattice_lengths_A": [4.0, 4.0, 21.816], "face": "(10-11)", "cells_in_the_ending": 2, "outer_planes_before_relaxing": "K, S₂ at 0.8 Å, Ho₂ at 1.7 Å, S₂ at 2.6 Å", "on_the_relaxed_bare_face": "each element's outermost atom lies at a depth of 0.0 Å for K, 0.9 Å for S and 1.9 Å for Ho", "note": "The lattice lengths are the unstrained crystal's, and the bare levels the strained film's.", "hse06_gap_eV": 3.18, "r2scan_rvv10_gap_without_spin_orbit_coupling_eV": 2.65, "spin_orbit_coupling_included": true, "bare_ionisation_energy_eV": 5.1, "bare_electron_affinity_eV": 1.92}, "fit": "4 cells of KHoS₂(10-11) on 3 of AgAlS₂(110), with [1-210] along [1-10], in 124.4 Å² and 204 atoms; the film is strained by +4.7% and +0.9% in the plane and −1.2% along its normal", "values": {"valence_offset_eV": -0.27, "conduction_offset_eV": -0.28, "work_of_separation_J_per_m2": 0.7, "shortest_distance_across_A": 2.23, "interface_dipole_eV": -2.1, "alignment": "staggered (type II), with the lower conduction edge in KHoS₂ and the higher valence edge in AgAlS₂"}, "standard_errors": {}, "definitions": {"valence_offset_eV": "The film's valence edge less the substrate's.", "conduction_offset_eV": "The film's conduction edge less the substrate's.", "work_of_separation_J_per_m2": "The energy to part the interface into two relaxed slabs, with the film still strained.", "shortest_distance_across_A": "The shortest distance between an atom of the substrate and one of the film.", "interface_dipole_eV": "How far joining raises the film's levels against the substrate's, from where a common vacuum level puts them."}, "search": ["the learned potential PET-MAD, with D3's dispersion, relaxed 32 placings, and has a work of separation of 0.71 J/m² for this one", "AgAlS₂ ends, before relaxing and in one cell of its face, in AgAlS, S at 0.4 Å, AgAlS at 2.1 Å, S at 2.4 Å", "KHoS₂(10-11) is made neutral by a partly filled outer plane, and ends, before relaxing and in 2 cells of its face, in K, S₂ at 0.8 Å, Ho₂ at 1.7 Å, S₂ at 2.6 Å", "the potential has no spin, and was given Y in place of Ho"], "other_endings": [], "bonding": "shortest distance across 2.23 Å (S–Al, the film's atom first); contacts within 1.17 times their covalent radii and 0.7 Å of both atoms' shortest: S–Al 1.6 per nm² at 2.23–2.26 Å, S–Ag 1.6 per nm² at 2.50–2.59 Å, Ho–S 3.2 per nm² at 2.73–3.35 Å, K–S 4.0 per nm² at 2.84–3.41 Å, K–Al 0.8 per nm² at 3.46 Å, K–Ag 0.8 per nm² at 3.49 Å, Ho–Ag 0.8 per nm² at 3.85 Å", "structure": {"cell_A": [[4.985, 6.348, 0.0], [-14.617, 6.348, 0.0], [0.0, 0.0, 51.84]], "symbols": "S Ag Al S S Ag Al S S Ag Al S S Ag Al S S Ag Al S S Ag Al S S Ag Al S S Ag Al S S Ag Al S S Ag Al S S Ag Al S S Ag Al S S Ag Al S S Ag Al S S Ag Al S S Ag Al S S Ag Al S S Ag Al S S Ag Al S S Ag Al S S Ag Al S S Ag Al S S Ag Al S S Ag Al S S Ag Al S S Ag Al S S Ag Al S K S S Ho Ho S S K K S S Ho Ho S S K K S S Ho Ho S S K K S S Ho Ho S S K K S S Ho Ho S S K K S S Ho Ho S S K K S S Ho Ho S S K K S S Ho Ho S S K K S S Ho Ho S S K K S S Ho Ho S S K K S S Ho Ho S S K K S S Ho Ho S S K", "substrate_atoms": 108, "positions_from_the_learned_potential_A": [[-8.43, 3.83, 6.79], [-7.83, 5.99, 7.77], [-5.12, 9.35, 7.83], [-5.63, 7.22, 7.45], [-6.56, 10.39, 9.17], [-9.1, 9.62, 9.09], [-11.34, 6.29, 9.31], [-2.69, 7.07, 9.56], [-5.92, 6.97, 11.17], [-5.58, 9.49, 11.37], [-8.08, 6.35, 11.36], [-8.19, 4.1, 11.49], [-2.45, 7.28, 13.19], [-11.35, 6.35, 13.36], [-2.32, 9.52, 13.36], [-6.71, 10.18, 13.54], [-8.43, 3.83, 15.2], [-8.08, 6.35, 15.38], [-5.59, 9.52, 15.38], [-5.72, 7.28, 15.56], [-6.49, 10.46, 17.22], [-8.86, 9.52, 17.4], [-11.35, 6.35, 17.4], [-2.67, 7.0, 17.58], [-5.93, 6.98, 19.3], [-5.5, 9.53, 19.43], [-8.12, 6.32, 19.47], [-8.09, 4.06, 19.85], [-2.44, 7.16, 21.43], [-4.92, 6.11, 21.48], [-8.9, 9.58, 21.32], [-6.77, 10.26, 21.59], [-3.83, 9.75, 23.59], [-8.76, 6.07, 23.4], [-6.1, 9.14, 23.43], [-6.28, 6.93, 23.59], [-9.98, 10.18, 6.79], [-9.38, 12.34, 7.77], [-11.65, 9.35, 7.83], [-12.16, 7.22, 7.45], [1.52, 4.04, 9.17], [-1.02, 3.28, 9.09], [1.73, 6.29, 9.31], [-9.23, 7.07, 9.56], [-12.46, 6.97, 11.17], [-12.11, 9.49, 11.37], [-14.61, 6.35, 11.36], [-9.74, 10.44, 11.49], [-8.98, 7.28, 13.19], [1.72, 6.35, 13.36], [-8.86, 9.52, 13.36], [1.37, 3.83, 13.54], [-9.98, 10.18, 15.2], [0.0, 0.0, 15.38], [2.49, 3.17, 15.38], [-12.25, 7.28, 15.56], [1.59, 4.11, 17.22], [-0.77, 3.17, 17.4], [1.72, 6.35, 17.4], [-9.2, 7.0, 17.58], [-12.37, 6.86, 19.33], [-11.97, 9.3, 19.2], [-14.55, 6.34, 19.34], [-9.75, 10.46, 19.45], [-9.17, 7.33, 21.21], [-11.63, 6.54, 21.97], [-0.71, 3.21, 21.15], [1.34, 4.08, 21.08], [-10.21, 10.52, 22.85], [-0.43, 1.1, 23.89], [-12.04, 9.35, 22.53], [-12.62, 7.82, 23.92], [-1.9, 3.83, 6.79], [-1.3, 5.99, 7.77], [-3.57, 3.0, 7.83], [0.91, 7.22, 7.45], [-5.01, 4.04, 9.17], [-2.57, 9.62, 9.09], [-4.81, 6.29, 9.31], [-1.15, 0.72, 9.56], [0.61, 6.97, 11.17], [-4.03, 3.14, 11.37], [-1.54, 6.35, 11.36], [-1.66, 4.1, 11.49], [-0.9, 0.93, 13.19], [-4.82, 6.35, 13.36], [-0.77, 3.17, 13.36], [-5.16, 3.83, 13.54], [-1.89, 3.83, 15.2], [-1.55, 6.35, 15.38], [-4.04, 3.17, 15.38], [0.82, 7.28, 15.56], [-4.94, 4.11, 17.22], [-2.32, 9.52, 17.4], [-4.82, 6.35, 17.4], [-1.12, 0.65, 17.58], [0.5, 7.16, 19.17], [-4.33, 3.39, 19.74], [-1.6, 6.37, 19.45], [-1.88, 4.14, 19.48], [-0.75, 1.0, 21.12], [1.78, 6.62, 21.22], [-2.39, 9.41, 21.8], [-5.14, 3.61, 22.2], [-1.45, 3.94, 23.13], [-0.54, 6.47, 23.12], [-3.4, 2.92, 23.63], [2.06, 7.06, 23.7], [-8.44, 7.91, 45.05], [-8.9, 10.81, 44.19], [-11.38, 7.72, 44.22], [-6.39, 3.75, 43.21], [-3.94, 6.99, 43.16], [-6.65, 6.51, 42.52], [-4.08, 9.67, 42.46], [-7.25, 9.63, 41.73], [-9.82, 6.38, 41.74], [-12.97, 6.38, 40.73], [-10.5, 9.54, 40.71], [-5.82, 5.87, 39.93], [-3.3, 9.04, 39.92], [-5.87, 8.49, 39.02], [-8.36, 5.32, 39.02], [-11.55, 5.23, 38.21], [-9.06, 8.41, 38.21], [-4.94, 5.14, 37.4], [-2.45, 8.31, 37.4], [-5.0, 7.79, 36.52], [-7.5, 4.61, 36.52], [-5.07, 10.43, 35.64], [-7.56, 7.26, 35.64], [-10.75, 7.17, 34.83], [-8.26, 10.34, 34.83], [-4.14, 7.08, 34.03], [-6.64, 3.9, 34.03], [-4.2, 9.72, 33.14], [-6.7, 6.55, 33.14], [-9.25, 6.02, 32.26], [-6.76, 9.2, 32.26], [-9.95, 9.11, 31.45], [-12.44, 5.93, 31.45], [-3.35, 9.01, 30.65], [-5.84, 5.84, 30.65], [-8.36, 5.36, 29.74], [-5.88, 8.5, 29.73], [-8.4, 8.01, 28.75], [-10.91, 4.78, 28.81], [-9.07, 11.15, 28.03], [-11.87, 7.73, 27.78], [-7.3, 4.65, 27.32], [-4.83, 7.82, 27.29], [-7.3, 7.19, 26.27], [-4.78, 10.48, 26.4], [-7.19, 9.86, 25.28], [-9.8, 6.63, 25.6], [-3.5, 6.55, 24.63], [-1.13, 4.74, 45.05], [-1.59, 7.64, 44.19], [-4.07, 4.55, 44.22], [-13.7, 6.92, 43.21], [-11.25, 10.16, 43.16], [0.66, 3.34, 42.52], [3.23, 6.49, 42.46], [0.06, 6.46, 41.73], [-2.51, 3.21, 41.74], [-5.66, 3.21, 40.73], [-3.19, 6.36, 40.71], [1.49, 2.7, 39.93], [4.01, 5.87, 39.92], [1.44, 5.32, 39.02], [-1.05, 2.15, 39.02], [-4.24, 2.06, 38.21], [-1.75, 5.23, 38.21], [-12.25, 8.31, 37.4], [-9.76, 11.49, 37.4], [2.31, 4.61, 36.52], [-0.19, 1.44, 36.52], [2.24, 7.26, 35.64], [-0.25, 4.08, 35.64], [-3.44, 4.0, 34.83], [-0.95, 7.17, 34.83], [-11.45, 10.25, 34.03], [-13.95, 7.08, 34.03], [3.1, 6.55, 33.14], [0.61, 3.38, 33.14], [-1.94, 2.85, 32.26], [0.55, 6.02, 32.26], [-2.64, 5.93, 31.45], [-5.14, 2.76, 31.45], [3.96, 5.84, 30.65], [1.47, 2.67, 30.65], [-1.13, 2.09, 29.73], [1.37, 5.25, 29.75], [-1.23, 4.7, 28.88], [1.25, 7.89, 28.97], [-1.83, 7.99, 28.09], [-4.36, 4.79, 28.21], [-0.47, 1.41, 27.12], [2.05, 4.55, 27.16], [-0.6, 4.06, 26.34], [1.86, 7.19, 26.43], [-0.69, 6.6, 25.7], [-3.38, 3.54, 25.78], [-10.33, 9.53, 25.51]], "relaxed_positions_A": [[-8.43, 3.83, 6.79], [-7.83, 5.99, 7.77], [-5.12, 9.35, 7.83], [-5.63, 7.22, 7.45], [-6.56, 10.39, 9.17], [-9.1, 9.62, 9.09], [-11.34, 6.29, 9.31], [-2.69, 7.07, 9.56], [-5.92, 6.97, 11.17], [-5.58, 9.49, 11.37], [-8.08, 6.35, 11.36], [-8.19, 4.1, 11.49], [-2.45, 7.28, 13.19], [-11.35, 6.35, 13.36], [-2.32, 9.52, 13.36], [-6.71, 10.18, 13.54], [-8.43, 3.83, 15.2], [-8.08, 6.35, 15.38], [-5.59, 9.52, 15.38], [-5.72, 7.28, 15.56], [-6.49, 10.46, 17.22], [-8.86, 9.52, 17.4], [-11.35, 6.35, 17.4], [-2.67, 7.0, 17.58], [-5.94, 6.98, 19.29], [-5.5, 9.54, 19.43], [-8.12, 6.32, 19.48], [-8.08, 4.06, 19.85], [-2.44, 7.16, 21.44], [-4.9, 6.11, 21.47], [-8.9, 9.58, 21.33], [-6.77, 10.25, 21.6], [-3.82, 9.74, 23.6], [-8.77, 6.06, 23.41], [-6.09, 9.13, 23.44], [-6.27, 6.91, 23.6], [-9.98, 10.18, 6.79], [-9.38, 12.34, 7.77], [-11.65, 9.35, 7.83], [-12.16, 7.22, 7.45], [1.52, 4.04, 9.17], [-1.02, 3.28, 9.09], [1.73, 6.29, 9.31], [-9.23, 7.07, 9.56], [-12.46, 6.97, 11.17], [-12.11, 9.49, 11.37], [-14.61, 6.35, 11.36], [-9.74, 10.44, 11.49], [-8.98, 7.28, 13.19], [1.72, 6.35, 13.36], [-8.86, 9.52, 13.36], [1.37, 3.83, 13.54], [-9.98, 10.18, 15.2], [0.0, 0.0, 15.38], [2.49, 3.17, 15.38], [-12.25, 7.28, 15.56], [1.59, 4.11, 17.22], [-0.77, 3.17, 17.4], [1.72, 6.35, 17.4], [-9.2, 7.0, 17.58], [-12.36, 6.85, 19.33], [-11.98, 9.29, 19.21], [-14.54, 6.34, 19.35], [-9.76, 10.46, 19.46], [-9.18, 7.33, 21.21], [-11.58, 6.48, 22.03], [-0.72, 3.22, 21.15], [1.34, 4.09, 21.08], [-10.2, 10.52, 22.86], [-0.43, 1.11, 23.91], [-12.05, 9.39, 22.54], [-12.62, 7.82, 23.91], [-1.9, 3.83, 6.79], [-1.3, 5.99, 7.77], [-3.57, 3.0, 7.83], [0.91, 7.22, 7.45], [-5.01, 4.04, 9.17], [-2.57, 9.62, 9.09], [-4.81, 6.29, 9.31], [-1.15, 0.72, 9.56], [0.61, 6.97, 11.17], [-4.03, 3.14, 11.37], [-1.54, 6.35, 11.36], [-1.66, 4.1, 11.49], [-0.9, 0.93, 13.19], [-4.82, 6.35, 13.36], [-0.77, 3.17, 13.36], [-5.16, 3.83, 13.54], [-1.89, 3.83, 15.2], [-1.55, 6.35, 15.38], [-4.04, 3.17, 15.38], [0.82, 7.28, 15.56], [-4.94, 4.11, 17.22], [-2.32, 9.52, 17.4], [-4.82, 6.35, 17.4], [-1.12, 0.65, 17.58], [0.49, 7.15, 19.16], [-4.33, 3.38, 19.76], [-1.61, 6.37, 19.46], [-1.88, 4.14, 19.47], [-0.75, 1.0, 21.13], [1.76, 6.68, 21.22], [-2.38, 9.42, 21.81], [-5.14, 3.6, 22.2], [-1.46, 3.94, 23.13], [-0.53, 6.47, 23.12], [-3.4, 2.91, 23.64], [2.06, 7.06, 23.71], [-8.46, 7.93, 45.0], [-8.91, 10.83, 44.14], [-11.39, 7.74, 44.17], [-6.41, 3.76, 43.16], [-3.96, 7.01, 43.11], [-6.66, 6.53, 42.47], [-4.09, 9.69, 42.41], [-7.26, 9.65, 41.68], [-9.83, 6.4, 41.69], [-12.99, 6.4, 40.68], [-10.51, 9.56, 40.66], [-5.83, 5.89, 39.88], [-3.32, 9.06, 39.87], [-5.88, 8.51, 38.97], [-8.37, 5.34, 38.97], [-11.57, 5.25, 38.16], [-9.07, 8.42, 38.16], [-4.96, 5.16, 37.35], [-2.47, 8.33, 37.35], [-5.02, 7.8, 36.47], [-7.51, 4.63, 36.47], [-5.08, 10.45, 35.59], [-7.57, 7.28, 35.59], [-10.77, 7.19, 34.78], [-8.27, 10.36, 34.78], [-4.16, 7.09, 33.98], [-6.65, 3.92, 33.98], [-4.22, 9.74, 33.09], [-6.71, 6.57, 33.09], [-9.27, 6.04, 32.21], [-6.77, 9.21, 32.21], [-9.97, 9.13, 31.4], [-12.46, 5.95, 31.4], [-3.36, 9.03, 30.6], [-5.85, 5.86, 30.6], [-8.37, 5.37, 29.71], [-5.88, 8.51, 29.7], [-8.39, 8.01, 28.72], [-10.9, 4.78, 28.79], [-9.06, 11.17, 28.02], [-11.88, 7.74, 27.77], [-7.32, 4.67, 27.3], [-4.84, 7.83, 27.28], [-7.3, 7.19, 26.27], [-4.79, 10.49, 26.41], [-7.18, 9.85, 25.29], [-9.8, 6.63, 25.61], [-3.49, 6.55, 24.63], [-1.15, 4.76, 45.0], [-1.6, 7.65, 44.14], [-4.09, 4.57, 44.17], [-13.72, 6.94, 43.16], [-11.27, 10.18, 43.11], [0.64, 3.35, 42.47], [3.21, 6.51, 42.41], [0.05, 6.48, 41.68], [-2.53, 3.22, 41.69], [-5.68, 3.22, 40.68], [-3.2, 6.38, 40.66], [1.48, 2.72, 39.88], [3.99, 5.88, 39.87], [1.43, 5.34, 38.97], [-1.06, 2.16, 38.97], [-4.26, 2.08, 38.16], [-1.76, 5.25, 38.16], [-12.27, 8.33, 37.35], [-9.77, 11.5, 37.35], [2.29, 4.63, 36.47], [-0.2, 1.46, 36.47], [2.23, 7.28, 35.59], [-0.27, 4.1, 35.59], [-3.46, 4.01, 34.78], [-0.96, 7.19, 34.78], [-11.47, 10.27, 33.98], [-13.96, 7.09, 33.98], [3.09, 6.57, 33.09], [0.6, 3.39, 33.09], [-1.96, 2.87, 32.21], [0.53, 6.04, 32.21], [-2.66, 5.95, 31.4], [-5.15, 2.78, 31.4], [3.95, 5.86, 30.6], [1.46, 2.68, 30.6], [-1.14, 2.11, 29.71], [1.36, 5.27, 29.73], [-1.23, 4.7, 28.87], [1.26, 7.89, 28.95], [-1.83, 8.01, 28.07], [-4.37, 4.8, 28.2], [-0.49, 1.42, 27.1], [2.03, 4.57, 27.14], [-0.61, 4.08, 26.37], [1.85, 7.2, 26.43], [-0.69, 6.6, 25.7], [-3.38, 3.53, 25.78], [-10.31, 9.53, 25.53]], "largest_force_eV_per_A": 0.047}, "notes_on_the_results": {"warnings": ["In the slab of KHoS₂, the elements' potentials have shifted from the bulk's by amounts that differ by 0.30 eV, and their mean places its edges.", "KHoS₂'s bare levels, and so the dipole, are those of its partly filled plane, and may be far from a real surface's. So may the line-up, where the crystals hardly bond.", "The joined cell has rearranged, moving an atom of Ag in AgAlS₂ by 1.3 Å, and another search could end elsewhere."]}, "run_times": ["structure search with the learned potential PET-MAD and D3 (204 atoms): 513 s on 16 vCPUs (AMD EPYC).", "r²SCAN+rVV10 potentials and edges of a bulk crystal in our DFT code, 2 runs (4 to 8 atoms): 5 to 6 s each on 16 vCPUs (AMD EPYC).", "HSE06 band edges of a bulk crystal in our DFT code (8 atoms): 9 s on 16 vCPUs (AMD EPYC).", "HSE06 band edges of a bulk crystal in our DFT code (4 atoms): 18 s on 16 vCPUs (AMD EPYC).", "r²SCAN+rVV10 relaxation of a slab in our DFT code, 3 runs (96 to 204 atoms): 96 to 474 s each on 16 vCPUs (AMD EPYC).", "r²SCAN+rVV10 single point of a slab in our DFT code, 3 runs (96 to 204 atoms): 91 to 443 s each on 16 vCPUs (AMD EPYC, Intel Xeon)."]}